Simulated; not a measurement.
{"title": "C dissolved in TiAl₃, between its sites and at its vacancies", "series": ["C in intermetallic compounds, at vacancies", "C in intermetallic compounds, between the sites", "Light impurities in TiAl₃, at Al vacancies", "Light impurities in TiAl₃, at Ti vacancies", "Light impurities in TiAl₃, between the sites"], "method": "Plane-wave PAW DFT in VASP 6.6.1, in a neutral periodic cell of the ideal crystal, of fixed size, with no spin–orbit coupling. The supercells have no spin, though PBEsol tested the guest's main structures for a moment. The learned potentials PET-MAD-S 1.6 and PET-OMat-S 1.0 proposed structures and shaped the optimiser's steps, and give none of the values. r²SCAN relaxed them with quicker settings: a coarse 2×2×2 k-mesh, a smearing of 0.2 eV, a cutoff of 400 eV, and softer PAW datasets, some with fewer semicore shells. Those also gave the guest's force constants, by central differences with the host held still. Its final energies are single points at 500 eV, with the recommended or harder datasets, on a 5×5×4 mesh in the coarse mesh's density (Harris's energy), extrapolated from a smearing of 0.1 eV to none. For those each structure was given any symmetry that it had within 0.1 Å, and stretched to those datasets' lattice, which was relaxed at 800 eV. r²SCAN+rVV10, PBEsol and RPBE gave single points at those structures on the coarse mesh, stretched to each one's own lattice (for r²SCAN+rVV10 only to first order, by the pressure), and take r²SCAN's correction for the mesh and its force constants. Each relaxed its own gases and elements.", "search": "Each potential relaxed the guest from starts all over the crystal and within 2.8 Å of each vacancy, and shook the lowest forms. Forms with a neighbour of another element in the vacancy, and the guest at that neighbour's site, were also sought. r²SCAN screened the unlike low ones by single points, and relaxed the likeliest. A lower form can be missed, and the guest meets no other defect or guest. Twenty random cases were searched again, harder and from another seed but with the same potentials. They gave no lower interstitial, and one trap that was 0.04 eV lower. ", "definitions": "A solution energy is that of putting one guest atom in the crystal, in the lowest form found, and is positive where that costs energy. It's static unless it has the zero-point energies, of the guest and the gas alone. At a vacancy the guest may take the empty site or lie beside it, and the removed atom joins its own pure element (face-centred cubic Al; hexagonal close-packed Ti), so those energies are lower in a crystal that is poor in that element, and the sites are not for one equilibrium. A binding energy is that gained when an interstitial guest meets a vacancy that is already there. A solubility is the guests per host atom in equilibrium with 1 bar of each named gas, for an ideal gas and guests that don't meet. Above about −2 it only says how far the guest's activity must fall for the solution to be dilute, and any compound that the guest forms with the host would cap it. Values at a temperature count the guest's own harmonic vibrations and its equivalent places, but not the host's vibrations, expansion, melting or changes of phase, which can be worth a decade or two. A relaxation volume is the defect's swelling of the crystal at a fixed shape: the rise in the cell's pressure times its volume, over the bulk modulus for an even scaling of the perfect crystal. A free crystal's can differ much where the crystal is anisotropic or its atoms shift under pressure, and a small one even in sign. The strain energy is roughly what the even swelling would release, and hasn't been taken off.", "known_errors": "We found no sound measurement for this sort of guest and host, so these values are unchecked. In tests, a still finer mesh moved solution and binding energies by up to 0.07 eV (6%) in eight cases, harder datasets at 600 eV by up to 0.04 eV (1%) in six, and a self-consistent density moved five solution energies by up to 0.03 eV (1%). Seventeen metals' vacancies were within 3% of a second program's. The fine mesh's own correction can be 0.6 eV (20 to 60%), so the other methods, which borrow it, aren't wholly independent. The cell's size wasn't tested. Relaxation volumes come from the coarse mesh, and were up to 12% off for five interstitials, and probably about 20% for copper's vacancy, though one doubtful test gave 50%.", "host": {"name": "TiAl₃", "structure": "TiAl₃ type", "space_group": "I4/mmm (139)", "r²SCAN lattice constants, Å": [3.824, 3.824, 8.559], "r²SCAN bulk modulus, under a uniform stretch with no relaxation, GPa": 115, "supercell": "108 sites, about 11 Å or more from their images", "formation energy, eV per atom": {"r²SCAN": -0.44, "r²SCAN+rVV10": -0.44, "PBEsol": -0.4, "RPBE": -0.39}, "r²SCAN mean Bader charges, e": {"Ti": 0.91, "Al": -0.31}}, "forms": {"as an interstitial": {"solution energy, eV": {"from diamond": {"static": {"r²SCAN": 0.36, "r²SCAN+rVV10": 0.37, "PBEsol": 0.42, "RPBE": 0.42}}, "from CH₄, leaving H₂": {"static": {"r²SCAN": 1.7, "r²SCAN+rVV10": 1.59, "PBEsol": 1.71, "RPBE": 1.87}, "with zero-point energies": {"r²SCAN": 1.15, "r²SCAN+rVV10": 1.04, "PBEsol": 1.17, "RPBE": 1.34}}}, "agreement": "r²SCAN, r²SCAN+rVV10, PBEsol and RPBE put the static solution energy from diamond from 0.36 to 0.42 eV, a spread of 17% of r²SCAN's value.", "log₁₀ of the solubility in this form": {"under CH₄ and H₂": {"100 °C": {"r²SCAN": -12.8, "r²SCAN+rVV10": -11.3, "PBEsol": -13.0, "RPBE": -15.3}, "400 °C": {"r²SCAN": -4.9, "r²SCAN+rVV10": -4.1, "PBEsol": -5.0, "RPBE": -6.3}, "800 °C": {"r²SCAN": -1.0, "r²SCAN+rVV10": -0.5, "PBEsol": -1.1, "RPBE": -1.9}}}, "r²SCAN's lowest form": {"form": "The guest lies 1.91 Å from the nearest site, which is one of Ti.", "guest's nearest atoms' distances, Å": {"Al": [1.99, 1.99, 2.17, 2.17], "Ti": [2.02, 2.02]}, "guest's Bader charge, e": -2.92, "guest's Bader volume, Å³": 16.6, "quanta of the guest's vibrations, meV": [53, 85, 87], "relaxation volume, Å³": 4.9, "strain energy of the fixed cell, eV": 0.01, "atoms around the guest (x y z from it, Å)": "Al 0.00 1.99 0.00; Al 0.00 -1.99 0.00; Ti 2.02 0.00 0.00; Ti -2.02 0.00 0.00; Al 0.00 0.00 -2.17; Al 0.00 0.00 2.17; Al 1.95 1.93 -2.16; Al -1.95 1.93 -2.16; Al 1.95 -1.93 -2.16; Al -1.95 -1.93 -2.16; Al -1.95 1.93 2.16; Al 1.95 1.93 2.16; Al -1.95 -1.93 2.16; Al 1.95 -1.93 2.16"}}, "at the Al vacancy": {"site": "Al has 2 kinds of site, and its lowest vacancy found is on the Wyckoff site 2b with or without the guest.", "lone vacancy's formation energy, eV": {"r²SCAN": 2.55, "r²SCAN+rVV10": 2.61, "PBEsol": 2.56, "RPBE": 2.29}, "solution energy, with the making of the vacancy, eV": {"from diamond": {"static": {"r²SCAN": 2.37, "r²SCAN+rVV10": 2.44, "PBEsol": 2.5, "RPBE": 2.22}}, "from CH₄, leaving H₂": {"static": {"r²SCAN": 3.71, "r²SCAN+rVV10": 3.67, "PBEsol": 3.79, "RPBE": 3.67}, "with zero-point energies": {"r²SCAN": 3.15, "r²SCAN+rVV10": 3.1, "PBEsol": 3.25, "RPBE": 3.13}}}, "binding energy, eV": {"static": {"r²SCAN": 0.54, "r²SCAN+rVV10": 0.54, "PBEsol": 0.47, "RPBE": 0.49}, "with zero-point energies": {"r²SCAN": 0.55, "r²SCAN+rVV10": 0.55, "PBEsol": 0.48, "RPBE": 0.49}}, "agreement": "r²SCAN, r²SCAN+rVV10, PBEsol and RPBE put the static binding energy from 0.47 to 0.54 eV, a spread of 13% of r²SCAN's value.", "log₁₀ of the vacancies per host atom that would trap half of the guests": {"100 °C": {"r²SCAN": -8.3, "r²SCAN+rVV10": -8.3, "PBEsol": -7.4, "RPBE": -7.6}, "400 °C": {"r²SCAN": -5.0, "r²SCAN+rVV10": -5.0, "PBEsol": -4.5, "RPBE": -4.6}, "800 °C": {"r²SCAN": -3.5, "r²SCAN+rVV10": -3.5, "PBEsol": -3.2, "RPBE": -3.3}}, "in r²SCAN": {"form": "The guest lies 1.87 Å from the nearest site, which is one of Al. Site with no atom of its own within 0.7 Å: Al (1.9 Å from the guest).", "guest's nearest atoms' distances, Å": {"Ti": [2.0, 2.0], "Al": [2.03, 2.08, 2.08]}, "guest's Bader charge, e": -2.55, "guest's Bader volume, Å³": 17.8, "quanta of the guest's vibrations, meV": [57, 68, 86], "relaxation volume, Å³": 1.8, "strain energy of the fixed cell, eV": 0.0, "atoms around the guest (x y z from it, Å)": "Ti -0.08 -2.00 0.00; Ti -0.08 2.00 0.00; Al -2.03 0.00 0.00; Al 0.04 0.00 -2.08; Al 0.04 0.00 2.08; Al 1.89 -1.96 -2.14; Al 1.89 1.96 -2.14; Al 1.89 1.96 2.14; Al 1.89 -1.96 2.14; Al -1.96 -1.94 -2.15; Al -1.96 1.94 -2.15; Al -1.96 1.94 2.15; Al -1.96 -1.94 2.15"}}, "at the Ti vacancy": {"lone vacancy's formation energy, eV": {"r²SCAN": 2.73, "r²SCAN+rVV10": 2.78, "PBEsol": 2.59, "RPBE": 2.4}, "solution energy, with the making of the vacancy, eV": {"from diamond": {"static": {"r²SCAN": 3.45, "r²SCAN+rVV10": 3.52, "PBEsol": 3.48, "RPBE": 3.22}}, "from CH₄, leaving H₂": {"static": {"r²SCAN": 4.8, "r²SCAN+rVV10": 4.74, "PBEsol": 4.78, "RPBE": 4.67}, "with zero-point energies": {"r²SCAN": 4.24, "r²SCAN+rVV10": 4.18, "PBEsol": 4.23, "RPBE": 4.12}}}, "binding energy, eV": {"static": {"r²SCAN": -0.37, "r²SCAN+rVV10": -0.37, "PBEsol": -0.48, "RPBE": -0.4}, "with zero-point energies": {"r²SCAN": -0.36, "r²SCAN+rVV10": -0.36, "PBEsol": -0.47, "RPBE": -0.39}}, "agreement": "r²SCAN, r²SCAN+rVV10, PBEsol and RPBE put the static binding energy from -0.48 to -0.37 eV, a spread of 30% of r²SCAN's value.", "note": "The guest is hardly bound, or repelled, at the places tried near that vacancy, and one further off may bind it more.", "in r²SCAN": {"form": "The guest lies 1.87 Å from the nearest site, which is one of Ti. Site with no atom of its own within 0.7 Å: Ti (1.9 Å from the guest).", "guest's nearest atoms' distances, Å": {"Al": [1.96, 1.96, 2.11, 2.11], "Ti": [2.01]}, "guest's Bader charge, e": -2.82, "guest's Bader volume, Å³": 19.4, "quanta of the guest's vibrations, meV": [56, 62, 87], "relaxation volume, Å³": 0.9, "strain energy of the fixed cell, eV": 0.0, "atoms around the guest (x y z from it, Å)": "Al -0.09 1.96 0.00; Al -0.09 -1.96 0.00; Ti 2.01 0.00 0.00; Al 0.04 0.00 -2.11; Al 0.04 0.00 2.11; Al -1.90 2.00 -2.17; Al 2.00 1.93 -2.15; Al -1.90 -2.00 -2.17"}}}, "run_times": ["a perfect crystal, relaxed in r²SCAN in VASP, 5 runs (1 to 4 atoms): 50 to 917 s each on 32 vCPUs (AMD EPYC, Intel Xeon).", "a perfect crystal, relaxed in PBEsol in VASP, 4 runs (1 to 4 atoms): 27 to 326 s each on 32 vCPUs (AMD EPYC).", "a perfect crystal, relaxed in RPBE in VASP, 4 runs (1 to 4 atoms): 27 to 406 s each on 32 vCPUs (AMD EPYC, Intel Xeon).", "a perfect crystal, relaxed in r²SCAN+rVV10 in VASP, 4 runs (1 to 4 atoms): 52 to 873 s each on 32 vCPUs (AMD EPYC).", "a reference gas, relaxed in r²SCAN in VASP, with its vibrations, 2 runs (2 to 5 atoms): 197 to 443 s each on 16 vCPUs (AMD EPYC).", "a reference gas, relaxed in PBEsol in VASP, with its vibrations, 2 runs (2 to 5 atoms): 195 to 223 s each on 16 vCPUs (AMD EPYC).", "a reference gas, relaxed in RPBE in VASP, with its vibrations, 2 runs (2 to 5 atoms): 90 to 269 s each on 16 vCPUs (AMD EPYC, Intel Xeon).", "a reference gas, relaxed in r²SCAN+rVV10 in VASP, with its vibrations, 2 runs (2 to 5 atoms): 550 to 2,214 s each on 16 vCPUs (AMD EPYC).", "single points in r²SCAN and r²SCAN+rVV10 in VASP, with Bader charges by critic2, and r²SCAN's levels on the fine mesh, 8 runs (107 to 109 atoms): 2,809 to 7,289 s each on 32 vCPUs (AMD EPYC, Intel Xeon).", "a PBEsol single point in VASP, on the coarse mesh, 8 runs (107 to 109 atoms): 392 to 594 s each on 16 vCPUs (AMD EPYC, Intel Xeon).", "a RPBE single point in VASP, on the coarse mesh, 8 runs (107 to 109 atoms): 467 to 962 s each on 16 vCPUs (AMD EPYC, Intel Xeon).", "a search for forms and paths with the learned potential PET-MAD-S 1.6, which only proposes structures (109 atoms): 699 s on 8 vCPUs (AMD EPYC).", "a search for forms and paths with the learned potential PET-OMat-S 1.0, which only proposes structures (109 atoms): 462 s on 8 vCPUs (AMD EPYC).", "the choice of the next runs, with any further paths from the learned potential PET-MAD-S 1.6, 4 runs: 2 s each on 4 vCPUs (AMD EPYC, Intel Xeon).", "a r²SCAN single point in VASP, to screen a proposed structure, 21 runs (107 to 109 atoms): 339 to 1,035 s each on 16 vCPUs (AMD EPYC, Intel Xeon).", "a r²SCAN relaxation in VASP, with the guest's force constants, 3 runs (108 to 109 atoms): 1,370 to 2,187 s each on 32 vCPUs (AMD EPYC).", "a r²SCAN search for a saddle in VASP, with the guest's force constants and a descent to its ends, 2 runs (109 atoms): 5,051 to 7,068 s each on 32 vCPUs (AMD EPYC, Intel Xeon).", "PBEsol single points in VASP, with and without spin, 4 runs (108 to 109 atoms): 808 to 1,501 s each on 16 vCPUs (AMD EPYC).", "a search for single sites' forms with the learned potential PET-MAD-S 1.6, which only proposes structures, 2 runs (107 atoms): 213 to 386 s each on 4 vCPUs (AMD EPYC).", "a search for single sites' forms with the learned potential PET-OMat-S 1.0, which only proposes structures, 2 runs (107 atoms): 177 to 222 s each on 4 vCPUs (AMD EPYC).", "a r²SCAN relaxation in VASP, 3 runs (107 atoms): 594 to 617 s each on 32 vCPUs (AMD EPYC, Intel Xeon).", "a search for the guest's forms at a vacancy with the learned potential PET-MAD-S 1.6, which only proposes structures, 4 runs (108 atoms): 292 to 490 s each on 8 vCPUs (AMD EPYC).", "a search for the guest's forms at a vacancy with the learned potential PET-OMat-S 1.0, which only proposes structures, 2 runs (108 atoms): 179 to 256 s each on 8 vCPUs (AMD EPYC)."]}